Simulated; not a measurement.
{"formula": "SrBOF3", "space_group": "P2_1/c", "property": "phonon spectrum", "method": {"name": "harmonic phonons by finite displacements in r²SCAN", "program": "The DFT code for the forces and phonopy 4.13 for the interpolation, with our own scripts for the force constants and sums", "known_error": "In our tests of r²SCAN on insulators without moments, the highest optical frequency at Γ, without any longitudinal shift, was typically 1.3% from the measured one (91 crystals) and the entropy at 298 K 1.2% (62), with nine in ten within about 6 and 4%, but one soft polar mode was 30% too low."}, "notes": ["The force constants are from frozen waves at 8 distinct wavevectors, on a superlattice that is at least 8 Å across.", "The LO–TO splitting is from Born charges and ε∞ found by perturbation theory with r²SCAN.", "On a superlattice under 10 Å across the displacements may be off by 5% or more, since it has few of the long waves on which they rest.", "The sums over the modes are given whether or not the crystal survives to each temperature, and leave out anharmonicity and thermal expansion.", "An instability between the calculated wavevectors could be missed, as could a weak one to a uniform strain.", "The Debye temperature is that of a Debye spectrum with the same mean frequency, and can lie far from the usual one, which rests on the sound waves.", "The dispersion's lines are in the reciprocal axes of the conventional cell, and run from Γ up to the wave that doubles the primitive cell. A point with * is interpolated, which is least sure for the lowest branches, and can make a real mode imaginary. At ζ = 0 the longitudinal modes have their shift for that direction. On a superlattice under 10 Å across, a low mode with * can be off by half or more, as one was in our test of HfVGe.", "Wavevectors q are in the reciprocal axes of the conventional cell.", "The remaining notes are on the crystal's structure and ground state.", "The gap of a halide in r²SCAN is typically 25 to 35% too narrow, by our tests."], "structure": {"cell": {"a": 4.451, "b": 14.606, "c": 4.268, "beta": 91.28}, "sites": [["Sr", "4e", 0.229, 0.0875, 0.2586], ["B", "4e", 0.267, 0.7069, 0.6694], ["O", "4e", 0.196, 0.7138, 0.3445], ["F", "4e", 0.1248, 0.6244, 0.7772], ["F", "4e", 0.2715, 0.5068, 0.2571], ["F", "4e", 0.4133, 0.1859, 0.7814]], "relaxed_in": "r²SCAN", "starting_structure": "a guess, made by putting other elements into another crystal's structure, and relaxing or resizing it with learned potentials"}, "values": {"has_imaginary_modes": false, "highest_frequency_cm-1": 1268, "optical_frequencies_at_gamma_cm-1": [53, 68, 73, 78, 81, 85, 100, 110, 111, 113, 120, 124, 125, 135, 139, 148, 159, 160, 163, 171, 199, 204, 204, 222, 222, 237, 237, 240, 253, 255, 271, 281, 285, 295, 295, 298, 298, 304, 349, 390, 391, 432, 432, 472, 472, 514, 514, 557, 557, 636, 636, 672, 674, 715, 716, 791, 792, 888, 889, 902, 924, 1024, 1025, 1112, 1112, 1131, 1143, 1201, 1268], "frequencies_at_zone_boundary_cm-1": {"q = (0, 1/2, 0)": [32, 32, 40, 40, 47, 47, 87, 87, 98, 98, 109, 109, 116, 116, 136, 136, 140, 140, 159, 159, 161, 161, 194, 194, 206, 206, 222, 222, 239, 239, 242, 242, 266, 266, 282, 282, 296, 296, 302, 302, 349, 349, 391, 391, 432, 432, 472, 472, 514, 514, 557, 557, 636, 636, 674, 674, 716, 716, 792, 792, 888, 888, 924, 924, 1024, 1024, 1112, 1112, 1144, 1144, 1268, 1268], "q = (1/2, 1/2, 0)": [61, 61, 78, 78, 88, 88, 97, 97, 99, 99, 107, 107, 120, 120, 129, 129, 160, 160, 162, 162, 177, 177, 193, 193, 212, 212, 236, 236, 243, 243, 253, 253, 257, 257, 282, 282, 297, 297, 303, 303, 310, 310, 406, 406, 421, 421, 464, 464, 506, 506, 558, 558, 631, 631, 669, 669, 722, 722, 823, 823, 917, 917, 970, 970, 1048, 1048, 1112, 1112, 1119, 1119, 1190, 1190], "q = (1/2, 0, 0)": [64, 64, 72, 75, 87, 89, 92, 99, 103, 105, 106, 111, 114, 119, 125, 135, 159, 159, 160, 171, 177, 179, 180, 199, 209, 215, 236, 238, 239, 246, 249, 252, 258, 261, 275, 287, 292, 296, 305, 307, 308, 311, 405, 407, 421, 421, 463, 464, 505, 506, 557, 558, 631, 631, 669, 669, 722, 723, 822, 824, 912, 923, 962, 977, 1048, 1048, 1112, 1112, 1119, 1119, 1189, 1191], "q = (0, 1/2, 1/2)": [68, 68, 77, 77, 89, 89, 94, 94, 107, 107, 110, 110, 139, 139, 141, 141, 155, 155, 162, 162, 182, 182, 183, 183, 229, 229, 234, 234, 243, 243, 254, 254, 271, 271, 282, 282, 297, 297, 299, 299, 361, 361, 363, 363, 476, 476, 476, 476, 541, 541, 541, 541, 606, 606, 607, 607, 756, 756, 756, 756, 854, 854, 856, 856, 1078, 1078, 1080, 1080, 1256, 1256, 1256, 1256], "q = (0, 0, 1/2)": [69, 69, 75, 75, 92, 92, 94, 94, 105, 105, 110, 110, 135, 135, 146, 146, 153, 153, 163, 163, 180, 180, 186, 186, 226, 226, 234, 234, 248, 248, 251, 251, 270, 270, 283, 283, 296, 296, 299, 299, 361, 361, 363, 363, 475, 475, 476, 476, 541, 541, 541, 541, 606, 606, 607, 607, 755, 755, 757, 757, 854, 854, 856, 856, 1076, 1076, 1081, 1081, 1254, 1254, 1258, 1258], "q = (1/2, 0, 1/2)": [84, 84, 96, 96, 105, 105, 110, 110, 117, 117, 128, 128, 137, 137, 144, 144, 157, 157, 172, 172, 181, 181, 188, 188, 198, 198, 206, 206, 237, 237, 246, 246, 279, 279, 295, 295, 310, 310, 326, 326, 356, 356, 362, 362, 471, 471, 472, 472, 532, 532, 532, 532, 605, 605, 606, 606, 757, 757, 757, 757, 908, 908, 909, 909, 1067, 1067, 1068, 1068, 1239, 1239, 1239, 1239], "q = (1/2, 1/2, 1/2)": [87, 87, 90, 90, 107, 107, 110, 110, 118, 118, 126, 126, 140, 140, 142, 142, 159, 159, 167, 167, 185, 185, 186, 186, 198, 198, 206, 206, 242, 242, 243, 243, 276, 276, 298, 298, 312, 312, 323, 323, 358, 358, 361, 361, 471, 471, 471, 471, 532, 532, 532, 532, 605, 605, 606, 606, 757, 757, 757, 757, 908, 908, 909, 909, 1067, 1067, 1068, 1068, 1239, 1239, 1239, 1239]}, "dispersion_cm-1": {"(ζ, 0, 0)": {"ζ = 0": [0, 0, 0, 53, 68, 73, 78, 85, 89, 100, 110, 111, 113, 124, 125, 126, 139, 148, 152, 159, 160, 164, 171, 199, 204, 204, 222, 237, 237, 240, 252, 253, 271, 281, 285, 293, 295, 298, 298, 304, 307, 350, 390, 391, 432, 432, 472, 472, 513, 514, 557, 558, 637, 637, 672, 674, 715, 721, 791, 792, 888, 902, 924, 979, 1024, 1039, 1112, 1112, 1131, 1143, 1201, 1268], "ζ = 1/4*": [44, 47, 57, 66, 81, 82, 89, 97, 107, 109, 111, 118, 121, 125, 129, 131, 134, 142, 154, 158, 159, 172, 179, 181, 207, 209, 234, 236, 246, 246, 250, 260, 264, 280, 282, 282, 292, 296, 301, 303, 309, 317, 397, 399, 426, 427, 470, 471, 507, 508, 556, 558, 632, 634, 670, 671, 721, 722, 809, 811, 906, 920, 942, 978, 1034, 1044, 1112, 1112, 1124, 1134, 1194, 1217], "ζ = 1/2": [64, 64, 72, 75, 87, 89, 92, 99, 103, 105, 106, 111, 114, 119, 125, 135, 159, 159, 160, 171, 177, 179, 180, 199, 209, 215, 236, 238, 239, 246, 249, 252, 258, 261, 275, 287, 292, 296, 305, 307, 308, 311, 405, 407, 421, 421, 463, 464, 505, 506, 557, 558, 631, 631, 669, 669, 722, 723, 822, 824, 912, 923, 962, 977, 1048, 1048, 1112, 1112, 1119, 1119, 1189, 1191]}, "(0, ζ, 0)": {"ζ = 0": [0, 0, 0, 58, 68, 73, 78, 81, 85, 100, 110, 111, 118, 120, 124, 135, 139, 148, 159, 160, 160, 163, 190, 199, 204, 207, 222, 223, 237, 237, 240, 253, 255, 271, 281, 285, 295, 298, 298, 304, 349, 349, 391, 391, 432, 432, 472, 472, 514, 514, 557, 557, 637, 637, 674, 674, 715, 716, 792, 792, 888, 889, 924, 924, 1024, 1025, 1112, 1112, 1143, 1144, 1268, 1268], "ζ = 1/4*": [17, 20, 23, 48, 58, 67, 77, 90, 94, 96, 109, 111, 116, 120, 128, 136, 139, 146, 159, 160, 160, 162, 191, 198, 205, 207, 222, 223, 238, 239, 240, 248, 260, 270, 281, 284, 295, 297, 299, 304, 349, 349, 391, 391, 432, 432, 472, 472, 514, 514, 557, 557, 637, 637, 674, 674, 715, 716, 792, 792, 888, 889, 924, 924, 1024, 1025, 1111, 1111, 1143, 1144, 1268, 1268], "ζ = 1/2": [32, 32, 40, 40, 47, 47, 87, 87, 98, 98, 109, 109, 116, 116, 136, 136, 140, 140, 159, 159, 161, 161, 194, 194, 206, 206, 222, 222, 239, 239, 242, 242, 266, 266, 282, 282, 296, 296, 302, 302, 349, 349, 391, 391, 432, 432, 472, 472, 514, 514, 557, 557, 636, 636, 674, 674, 716, 716, 792, 792, 888, 888, 924, 924, 1024, 1024, 1112, 1112, 1144, 1144, 1268, 1268]}, "(0, 0, ζ)": {"ζ = 0": [0, 0, 0, 53, 68, 73, 78, 84, 85, 100, 110, 111, 113, 124, 124, 125, 139, 148, 151, 159, 160, 164, 171, 199, 204, 222, 222, 237, 237, 240, 253, 255, 267, 271, 281, 285, 295, 298, 298, 304, 305, 349, 390, 391, 432, 434, 472, 472, 513, 514, 557, 557, 637, 645, 672, 674, 715, 722, 791, 792, 888, 889, 902, 924, 1024, 1030, 1112, 1131, 1143, 1201, 1229, 1268], "ζ = 1/4*": [50, 57, 61, 65, 70, 76, 90, 99, 104, 112, 112, 114, 115, 133, 134, 141, 147, 148, 149, 163, 176, 177, 179, 193, 221, 222, 234, 238, 238, 250, 256, 259, 266, 275, 280, 281, 288, 300, 307, 312, 313, 315, 387, 388, 454, 455, 457, 457, 530, 531, 544, 544, 623, 627, 649, 651, 733, 741, 782, 784, 863, 867, 874, 875, 1032, 1038, 1124, 1150, 1213, 1225, 1234, 1249], "ζ = 1/2": [69, 69, 75, 75, 92, 92, 94, 94, 105, 105, 110, 110, 135, 135, 146, 146, 153, 153, 163, 163, 180, 180, 186, 186, 226, 226, 234, 234, 248, 248, 251, 251, 270, 270, 283, 283, 296, 296, 299, 299, 361, 361, 363, 363, 475, 475, 476, 476, 541, 541, 541, 541, 606, 606, 607, 607, 755, 755, 757, 757, 854, 854, 856, 856, 1076, 1076, 1081, 1081, 1254, 1254, 1258, 1258]}}, "density_of_states": {"bin_width_cm-1": 100, "percent_of_modes": [9, 24, 18, 9, 6, 6, 6, 5, 4, 3, 4, 4, 4]}, "mean_frequency_cm-1": 429, "mean_frequency_by_element_cm-1": {"Sr": 125, "B": 888, "O": 605, "F": 319}, "debye_temperature_of_the_mean_frequency_K": 824, "widest_gap_cm-1": 47, "branch_groups": [{"branches": 44, "range_cm-1": [0, 407], "kinetic_energy_percent": {"F": 62, "Sr": 27}}, {"branches": 4, "range_cm-1": [421, 485], "kinetic_energy_percent": {"F": 60, "O": 32}}, {"branches": 4, "range_cm-1": [505, 558], "kinetic_energy_percent": {"F": 63, "O": 29}}, {"branches": 4, "range_cm-1": [605, 674], "kinetic_energy_percent": {"F": 46, "O": 45}}, {"branches": 4, "range_cm-1": [715, 824], "kinetic_energy_percent": {"B": 36, "F": 32, "O": 32}}, {"branches": 4, "range_cm-1": [852, 981], "kinetic_energy_percent": {"B": 72, "F": 14, "O": 14}}, {"branches": 8, "range_cm-1": [1019, 1268], "kinetic_energy_percent": {"B": 67, "O": 30}}], "zero_point_energy_meV_per_atom": 79.8, "vibrational_free_energy_meV_per_atom": {"50 K": 80, "100 K": 78, "200 K": 67, "298 K": 50, "600 K": -37, "1000 K": -205}, "vibrational_entropy_J_per_K_mol_atoms": {"50 K": 1.6, "100 K": 5.8, "200 K": 13.8, "298 K": 20.2, "600 K": 34.2, "1000 K": 45.9}, "isochoric_heat_capacity_J_per_K_mol_atoms": {"50 K": 3.6, "100 K": 8.7, "200 K": 14.4, "298 K": 17.6, "600 K": 22.1, "1000 K": 23.8}, "isochoric_specific_heat_at_298_K_J_per_g_K": 0.617, "mean_on_site_force_constant_N_per_m": {"Sr": 98, "B": 566, "O": 459, "F": 155}, "rms_displacement_along_one_axis_at_298_K_Å": {"Sr": 0.098, "B": 0.087, "O": 0.1, "F": 0.112}, "rms_displacement_along_one_axis_at_0_K_Å": {"Sr": 0.043, "B": 0.052, "O": 0.056, "F": 0.063}, "rms_displacement_by_axis_at_298_K_Å": {"Sr": {"a": 0.098, "b": 0.107, "c": 0.09}, "B": {"a": 0.097, "b": 0.085, "c": 0.078}, "O": {"a": 0.126, "b": 0.093, "c": 0.075}, "F": {"a": 0.113, "b": 0.113, "c": 0.11}}}, "ground_state": {"method": "r²SCAN", "program": "dft", "energy_above_hull_meV_per_atom": 4, "magnetic_order": "none"}, "notes_on_the_results": {"notes": ["The optical frequencies at Γ are without the shift of the longitudinal modes, which takes none above the highest.", "The zone's boundary is listed only where a wave doubles the cell. The softest mode there has 49% of its kinetic energy on Sr and 35% on F, and moves the atoms mostly along a."]}, "run_times": {"this_property": ["r²SCAN single point (24 atoms, 64 k-points): 30 s on 4 vCPUs (AMD EPYC).", "r²SCAN single point, 164 runs: from 6 s (24 atoms, 64 k-points) to 30 s (48 atoms, 32 k-points) on 16 vCPUs (AMD EPYC), summing to 56 min.", "r²SCAN DFPT permittivity and Born charges with their ground state (24 atoms, 32 k-points, further k-points of its own for the field's response): 19 s on 16 vCPUs (AMD EPYC).", "phonopy, phonon spectrum and thermal properties from given force constants (24 atoms): 8 s on 4 vCPUs (AMD EPYC).", "phonopy, phonon density of states from given force constants (24 atoms): 4 s on 4 vCPUs (AMD EPYC).", "phonopy, phonon dispersion from given force constants (24 atoms): 2 s on 4 vCPUs (AMD EPYC).", "Together these used 15 vCPU-hours."]}}